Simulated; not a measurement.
{"material": "P6₃/mmc K₃Sb(0001) on P6₃/mmc MoSe₂(0001)", "family": "junctions of semiconductors and insulators", "design": {"substrate": "MoSe2", "film": "K3Sb", "fit": 1}, "method": "One abrupt interface between two stoichiometric slabs in vacuum, at 0 K, with the film strained to the substrate. Indices are on the axes of each space group's standard setting. Each crystal was relaxed beforehand in r²SCAN+rVV10 in VASP. The learned potential PET-MAD ranked its faces and endings, and with D3 chose the arrangement, and but for magnetic metals and some other magnets set the film's thinning and inner displacements and each slab's far face, which DFT holds as they are. r²SCAN+rVV10 in our DFT code (PAW, 480 eV, dipole correction) relaxed up to 6 Å on each side of the interface, and the same atoms of each slab alone, for up to three pairs of endings. The values are those of the pair with the highest work of separation less the cost of its two cuts, which is the potential's less what the bare slabs gain in DFT. Band edges are those of the unstrained bulk crystals in HSE06, plus any spin–orbit shift from r²SCAN in VASP, lined up by the atoms' potentials in each slab's middle, and followed to the interface along any field there.", "check_against_measurements": {"summary": "The valence offsets were compared with published measurements on 103 pairs, whatever face was measured, and the conduction offsets on 40, many of them derived from measured gaps. They were 0.91 and 0.93 eV off (root mean square). Half of the valence offsets were within 0.38 eV, but 19 missed by over 1 eV, and the worst by 3.9 eV. Sorted afterwards, those with a face that is said to be made neutral by a partly filled plane, or with a warning of a field, did no better than predicting no change, and those with a gap of over 6 eV were about 1.2 eV off. The work and the dipole are unchecked. About a fifth of the library was added after this comparison: most of its magnets, ordered alloys and semimetals, every crystal of over 24 atoms, and those with Pr, Nd or a noble gas.", "properties": {"valence offset": {"bar": "missed, with a mean error in a change of 0.92 eV, against a bar of 0.35 and 1.76 for predicting no change", "least_change_taken_as_resolved": "0.95 eV"}, "conduction offset": {"bar": "missed, with a mean error in a change of 0.70 eV, against a bar of 0.35 and 1.42 for predicting no change", "least_change_taken_as_resolved": "0.95 eV"}}}, "warnings": ["Nothing tests how far the two crystals would react in time, or whether this interface could be grown. Other faces, endings or oxygen contents can give very different values."], "caution": "Some of these results are doubtful; see the notes after them.", "substrate": {"formula": "MoSe2", "space_group": "P6_3/mmc", "lattice_lengths_A": [3.31, 3.31, 13.126], "face": "(0001)", "cells_in_the_ending": 1, "outer_planes_before_relaxing": "Se, Mo at 1.7 Å", "on_the_relaxed_bare_face": "each element's outermost atom lies at a depth of 0.0 Å for Se and 1.7 Å for Mo", "hse06_gap_eV": 1.4, "r2scan_rvv10_gap_without_spin_orbit_coupling_eV": 1.0, "spin_orbit_coupling_included": true, "bare_ionisation_energy_eV": 5.4, "bare_electron_affinity_eV": 4.0}, "film": {"formula": "K3Sb", "space_group": "P6_3/mmc", "lattice_lengths_A": [6.03, 6.03, 10.693], "face": "(0001)", "cells_in_the_ending": 1, "outer_planes_before_relaxing": "K, KSb at 1.8 Å", "on_the_relaxed_bare_face": "each element's outermost atom lies at a depth of 0.0 Å for K and 1.8 Å for Sb", "note": "The lattice lengths are the unstrained crystal's, and the bare levels the strained film's.", "hse06_gap_eV": 0.87, "r2scan_rvv10_gap_without_spin_orbit_coupling_eV": 0.79, "spin_orbit_coupling_included": true, "bare_ionisation_energy_eV": 2.25, "bare_electron_affinity_eV": 1.39}, "fit": "1 cell of K₃Sb(0001) on 3 of MoSe₂(0001), with [2-1-10] along [1-100], in 28.5 Å² and 56 atoms; the film is strained by −4.9% and −4.9% in the plane and +1.8% along its normal", "values": {"valence_offset_eV": 1.0, "conduction_offset_eV": 0.47, "work_of_separation_J_per_m2": 0.4, "shortest_distance_across_A": 3.33, "interface_dipole_eV": -2.14, "alignment": "staggered (type II), with the lower conduction edge in MoSe₂ and the higher valence edge in K₃Sb"}, "standard_errors": {}, "definitions": {"valence_offset_eV": "The film's valence edge less the substrate's.", "conduction_offset_eV": "The film's conduction edge less the substrate's.", "work_of_separation_J_per_m2": "The energy to part the interface into two relaxed slabs, with the film still strained.", "shortest_distance_across_A": "The shortest distance between an atom of the substrate and one of the film.", "interface_dipole_eV": "How far joining raises the film's levels against the substrate's, from where a common vacuum level puts them."}, "search": ["the learned potential PET-MAD, with D3's dispersion, relaxed 32 placings, and has a work of separation of 0.61 J/m² for this one", "MoSe₂ ends, before relaxing and in one cell of its face, in Se, Mo at 1.7 Å", "K₃Sb ends, before relaxing and in one cell of its face, in K, KSb at 1.8 Å"], "other_endings": [], "bonding": "shortest distance across 3.33 Å (K–Se, the film's atom first); contacts within 1.17 times their covalent radii and 0.7 Å of both atoms' shortest: K–Se 10.5 per nm² at 3.33–3.36 Å", "structure": {"cell_A": [[0.0, 5.733, 0.0], [-4.965, -2.867, 0.0], [0.0, 0.0, 64.8]], "symbols": "Se Mo Se Se Mo Se Se Mo Se Se Mo Se Se Mo Se Se Mo Se Se Mo Se Se Mo Se Se Mo Se Se Mo Se Se Mo Se Se Mo Se K K Sb K K K Sb K K K Sb K K K Sb K K K Sb K", "substrate_atoms": 36, "positions_from_the_learned_potential_A": [[-1.65, 0.96, 6.74], [-3.31, 1.91, 8.4], [-1.65, 0.95, 10.05], [-3.31, 1.91, 13.33], [-1.66, 0.96, 14.99], [-3.31, 1.91, 16.65], [-1.66, 0.96, 19.9], [-3.31, 1.91, 21.55], [-1.66, 0.96, 23.21], [-3.35, 1.91, 26.52], [-1.69, 0.96, 28.18], [-3.34, 1.91, 29.82], [-3.31, 3.82, 6.74], [-4.96, -0.96, 8.4], [-3.31, 3.82, 10.05], [0.0, 1.91, 13.33], [-3.31, -1.91, 14.99], [0.0, 1.91, 16.65], [-3.31, -1.91, 19.9], [0.0, 1.91, 21.55], [-3.31, -1.91, 23.21], [-0.04, 1.91, 26.52], [-3.35, -1.91, 28.18], [-0.04, 1.92, 29.82], [-4.96, 0.96, 6.74], [-1.65, 4.78, 8.4], [-4.96, 0.95, 10.05], [-1.66, 4.78, 13.33], [0.0, 3.82, 14.99], [-1.66, 4.78, 16.65], [0.0, 3.82, 19.9], [-1.66, 4.78, 21.55], [0.0, 3.82, 23.21], [-1.69, -0.95, 26.52], [-0.04, 3.83, 28.18], [-1.7, -0.96, 29.82], [-0.11, 0.01, 58.06], [-1.76, 2.87, 56.16], [-3.41, 0.0, 56.23], [-0.1, -0.0, 54.39], [-3.42, -0.0, 52.54], [-1.76, 2.87, 50.73], [-0.11, 0.0, 50.73], [-3.42, -0.0, 48.92], [-0.11, -0.0, 47.09], [-1.76, 2.87, 45.28], [-3.42, -0.0, 45.29], [-0.11, -0.0, 43.48], [-3.42, -0.0, 41.65], [-1.76, 2.87, 39.84], [-0.11, 0.0, 39.84], [-3.42, -0.0, 38.03], [-0.11, 0.0, 36.1], [-1.74, 2.88, 33.67], [-3.4, 0.01, 34.5], [-0.08, 0.01, 32.51]], "relaxed_positions_A": [[-1.65, 0.96, 6.74], [-3.31, 1.91, 8.4], [-1.65, 0.95, 10.05], [-3.31, 1.91, 13.33], [-1.66, 0.96, 14.99], [-3.31, 1.91, 16.65], [-1.66, 0.96, 19.9], [-3.31, 1.91, 21.55], [-1.66, 0.96, 23.21], [-3.35, 1.91, 26.47], [-1.69, 0.96, 28.13], [-3.34, 1.91, 29.79], [-3.31, 3.82, 6.74], [-4.96, -0.96, 8.4], [-3.31, 3.82, 10.05], [0.0, 1.91, 13.33], [-3.31, -1.91, 14.99], [0.0, 1.91, 16.65], [-3.31, -1.91, 19.9], [0.0, 1.91, 21.55], [-3.31, -1.91, 23.21], [-0.04, 1.91, 26.47], [-3.35, -1.91, 28.13], [-0.04, 1.92, 29.79], [-4.96, 0.96, 6.74], [-1.65, 4.78, 8.4], [-4.96, 0.95, 10.05], [-1.66, 4.78, 13.33], [0.0, 3.82, 14.99], [-1.66, 4.78, 16.65], [0.0, 3.82, 19.9], [-1.66, 4.78, 21.55], [0.0, 3.82, 23.21], [-1.69, -0.95, 26.47], [-0.04, 3.83, 28.13], [-1.7, -0.96, 29.79], [-0.09, 0.01, 57.99], [-1.74, 2.87, 56.09], [-3.4, 0.01, 56.16], [-0.09, 0.0, 54.33], [-3.4, 0.0, 52.48], [-1.75, 2.87, 50.67], [-0.1, 0.01, 50.67], [-3.4, 0.0, 48.86], [-0.09, 0.0, 47.03], [-1.75, 2.87, 45.22], [-3.4, 0.0, 45.22], [-0.09, 0.0, 43.41], [-3.4, 0.0, 41.59], [-1.75, 2.87, 39.78], [-0.1, 0.01, 39.78], [-3.4, 0.0, 37.97], [-0.09, 0.01, 36.11], [-1.74, 2.87, 33.67], [-3.39, 0.0, 34.39], [-0.07, 0.01, 32.52]], "largest_force_eV_per_A": 0.012}, "notes_on_the_results": {"warnings": ["The slab of K₃Sb carries a field, by which its levels are put 0.12 eV higher at the interface than in its middle. The values are less sure for that."]}, "run_times": ["structure search with the learned potential PET-MAD and D3 (56 atoms): 120 s on 16 vCPUs (AMD EPYC).", "r²SCAN+rVV10 potentials and edges of a bulk crystal in our DFT code, 2 runs (6 to 8 atoms): 5 to 6 s each on 16 vCPUs (AMD EPYC).", "HSE06 band edges of a bulk crystal in our DFT code, 2 runs (6 to 8 atoms): 9 to 23 s each on 16 vCPUs (AMD EPYC, Intel Xeon).", "r²SCAN+rVV10 relaxation of a slab in our DFT code, 3 runs (20 to 56 atoms): 24 to 318 s each on 16 vCPUs (AMD EPYC).", "r²SCAN+rVV10 single point of a slab in our DFT code, 3 runs (20 to 56 atoms): 11 to 102 s each on 16 vCPUs (AMD EPYC)."]}